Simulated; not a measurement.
{"series": "Ordered monolayers: R = 11-hydroxyundecyl; bare Ru(0001); 4.54 molecules per nm²", "what_changes": "the head", "about": "These values are gathered from the members' own records, and the series may have further members that aren't given here. A pair of members is compared in the methods that have both. The methods disagree on it if two put it in opposite orders, each by more than any stated margin, and it's otherwise too close to tell if one is within that margin. Signs are counted likewise. A percentage is null where the mean size is within the margin. Agreement between methods doesn't show that they're right.", "quantities": [{"quantity": "the energy of the equation, per molecule, in eV", "methods_and_checks": ["Plane-wave PAW DFT in VASP 6.6.1, at 0 K with no vibrations. rev-vdW-DF2 relaxed the structures, and r²SCAN+rVV10, optB88-vdW and BEEF-vdW are single points on those. These calculations missed our marks against measured monolayers, as their changes of work function are off by 69 to 87%, mostly too negative, and their energies are unchecked. A second, harder search of 55 random layers found a packing over 0.1 eV lower for 3 of them, by up to 0.3 eV (16%). It moved their changes of work function, which depend strongly on the packing, by about 0.14 eV (12%) on average, and by up to 1.6 eV."], "members": [{"member": "R–COOH → RCOO* + ½ H₂", "rev-vdW-DF2": -2.26, "r²SCAN+rVV10": -2.46, "optB88-vdW": -2.73, "BEEF-vdW": -1.67}, {"member": "R–SH → RS* + ½ H₂", "rev-vdW-DF2": -3.18, "r²SCAN+rVV10": -3.4, "optB88-vdW": -3.46, "BEEF-vdW": -2.42}], "agreement": {"margin": 0.1, "all methods": {"on_each_member's_sign": {"agree": 2, "disagree": 0}, "on_each_pair's_order": {"agree": 1, "disagree": 0}}, "r²SCAN+rVV10 against rev-vdW-DF2": {"on_each_member's_sign": {"agree": 2, "disagree": 0}, "on_each_pair's_order": {"agree": 1, "disagree": 0}, "mean_difference": -0.21, "mean_absolute_difference_as_percent_of_the_mean_size": 7.7, "mean_absolute_difference_in_changes_between_members_as_percent_of_their_mean_size": 2.2}, "optB88-vdW against rev-vdW-DF2": {"on_each_member's_sign": {"agree": 2, "disagree": 0}, "on_each_pair's_order": {"agree": 1, "disagree": 0}, "mean_difference": -0.375, "mean_absolute_difference_as_percent_of_the_mean_size": 13.8, "mean_absolute_difference_in_changes_between_members_as_percent_of_their_mean_size": 20.7}, "BEEF-vdW against rev-vdW-DF2": {"on_each_member's_sign": {"agree": 2, "disagree": 0}, "on_each_pair's_order": {"agree": 1, "disagree": 0}, "mean_difference": 0.675, "mean_absolute_difference_as_percent_of_the_mean_size": 24.8, "mean_absolute_difference_in_changes_between_members_as_percent_of_their_mean_size": 18.5}}}, {"quantity": "the change of work function, in eV", "methods_and_checks": ["Plane-wave PAW DFT in VASP 6.6.1, at 0 K with no vibrations. rev-vdW-DF2 relaxed the structures, and r²SCAN+rVV10, optB88-vdW and BEEF-vdW are single points on those. These calculations missed our marks against measured monolayers, as their changes of work function are off by 69 to 87%, mostly too negative, and their energies are unchecked. A second, harder search of 55 random layers found a packing over 0.1 eV lower for 3 of them, by up to 0.3 eV (16%). It moved their changes of work function, which depend strongly on the packing, by about 0.14 eV (12%) on average, and by up to 1.6 eV."], "members": [{"member": "R–COOH → RCOO* + ½ H₂", "rev-vdW-DF2": -1.88, "r²SCAN+rVV10": -1.9, "optB88-vdW": -1.82, "BEEF-vdW": -1.66}, {"member": "R–SH → RS* + ½ H₂", "rev-vdW-DF2": -2.27, "r²SCAN+rVV10": -2.27, "optB88-vdW": -2.22, "BEEF-vdW": -2.06}], "agreement": {"margin": 0.3, "all methods": {"on_each_member's_sign": {"agree": 2, "disagree": 0}, "on_each_pair's_order": {"agree": 1, "disagree": 0}}, "r²SCAN+rVV10 against rev-vdW-DF2": {"on_each_member's_sign": {"agree": 2, "disagree": 0}, "on_each_pair's_order": {"agree": 1, "disagree": 0}, "mean_difference": -0.01, "mean_absolute_difference_as_percent_of_the_mean_size": 0.5, "mean_absolute_difference_in_changes_between_members_as_percent_of_their_mean_size": 5.1}, "optB88-vdW against rev-vdW-DF2": {"on_each_member's_sign": {"agree": 2, "disagree": 0}, "on_each_pair's_order": {"agree": 1, "disagree": 0}, "mean_difference": 0.055, "mean_absolute_difference_as_percent_of_the_mean_size": 2.7, "mean_absolute_difference_in_changes_between_members_as_percent_of_their_mean_size": 2.6}, "BEEF-vdW against rev-vdW-DF2": {"on_each_member's_sign": {"agree": 2, "disagree": 0}, "on_each_pair's_order": {"agree": 1, "disagree": 0}, "mean_difference": 0.215, "mean_absolute_difference_as_percent_of_the_mean_size": 10.4, "mean_absolute_difference_in_changes_between_members_as_percent_of_their_mean_size": 2.6}}}]}